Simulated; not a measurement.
{"material": "Fm-3m Pd(111) on R-3 MgTiO₃(0001)", "family": "metals on semiconductors and insulators", "design": {"substrate": "MgTiO3", "film": "Pd", "fit": 1}, "method": "One abrupt interface between two stoichiometric slabs in vacuum, at 0 K, with the film strained to the substrate. Indices are on the axes of each space group's standard setting. Each crystal was relaxed beforehand in r²SCAN+rVV10 in VASP. The learned potential PET-MAD ranked its faces and endings, and with D3 chose the arrangement, and but for magnetic metals and some other magnets set the film's thinning and inner displacements and each slab's far face, which DFT holds as they are. r²SCAN+rVV10 in our DFT code (PAW, 480 eV, dipole correction) relaxed up to 6 Å on each side of the interface, and the same atoms of each slab alone, for up to three pairs of endings. The values are those of the pair with the highest work of separation less the cost of its two cuts, which is the potential's. Band edges are those of the unstrained bulk crystals in HSE06, plus any spin–orbit shift from r²SCAN in VASP, lined up by the atoms' potentials in each slab's middle, and followed to the interface along any field there.", "check_against_measurements": {"summary": "The barriers were compared with published measurements on 249 pairs, whatever face was measured and with a pair's two barriers related by its measured gap, and were 0.45 eV off for electrons and 0.53 for holes (root mean square), with the largest misses on wide gaps. Their differences between two substrates under one metal beat predicting none, though for electrons only narrowly without the gaps of over 5 eV, but those between two metals on one substrate didn't: they were 0.44 eV off against 0.38, though 70% of those measured at 0.2 eV or more had the right sign. The works were compared with those of 62 pairs, mostly from liquid drops on ceramics or glass and then raised by 28% (the median by which the solid metals' calculated surface energies exceed their liquids' measured surface tensions), and were 0.76 J/m² too high on average, most of all on nitrides, SiC and diamond, and their differences were worse than predicting none (1.04 against 0.54 J/m²). The dipole is unchecked. Where two metals' barriers were calculated to differ by 0.65 eV or more, the measured difference was typically a third of that, so a ranking of metals is the calculation's, and may not hold in real contacts. The 25 electron barriers that were calculated at 0.6 eV or less, with 1.5 eV or more for holes, were 0.5 eV too low on average. About a fifth of the library was added after this comparison: most of its magnets, ordered alloys and semimetals, every crystal of over 24 atoms, and those with Pr, Nd or a noble gas. Eleven electron barriers with those metals, seven of them Cr's, were then 0.77 eV off, or 0.43 without Cr on BN, which was 2.2 eV too low. Three more were stopped unfinished.", "properties": {"electron barrier": {"bar": "missed, with an error in a change of substrate of 0.63 eV, against a bar of 0.40 and 1.31 for predicting no change", "least_change_taken_as_resolved": "0.65 eV"}, "hole barrier": {"bar": "missed, with an error in a change of substrate of 0.80 eV, against a bar of 0.40 and 1.71 for predicting no change", "least_change_taken_as_resolved": "0.8 eV"}}, "failed": {"a barrier's change between two metals on one substrate": "an error of 0.44 eV, against a bar of 0.40 and 0.38 for predicting no change", "work of separation": "an error in a change of 1.04 J/m², against a bar of 0.45 and 0.54 for predicting no change"}}, "known_limit": "Against measurements of liquid metals on crystals with a gap, this method's works of separation did worse than predicting no change. They are those of ideal, clean faces, and can be many times the measured ones, above all on diamond, SiC and nitrides. Our DFT code often warns that a k-mesh, which is shifted off Γ, lacks the crystal's symmetry. For 107 bulk crystals with that warning, the HSE06 gaps were within 0.1 eV of VASP's. Its effect on the slabs is untested.", "warnings": ["Nothing tests whether the two crystals would react, or whether this interface could be grown. Other faces, endings or oxygen contents can give very different values."], "substrate": {"formula": "MgTiO3", "space_group": "R-3", "lattice_lengths_A": [5.045, 5.045, 13.805], "face": "(0001)", "cells_in_the_ending": 1, "outer_planes_before_relaxing": "Mg, O₃ at 0.9 Å, Ti at 1.7 Å, Ti at 2.3 Å", "hse06_gap_eV": 5.27, "r2scan_rvv10_gap_without_spin_orbit_coupling_eV": 4.02, "spin_orbit_coupling_included": false, "bare_ionisation_energy_eV": 6.83, "bare_electron_affinity_eV": 1.57}, "film": {"formula": "Pd", "space_group": "Fm-3m", "lattice_lengths_A": [3.897, 3.897, 3.897], "face": "(111)", "cells_in_the_ending": 1, "outer_planes_before_relaxing": "Pd, Pd at 2.3 Å", "note": "The lattice lengths are the unstrained crystal's, and the bare levels the strained film's.", "bare_work_function_eV": 5.28}, "fit": "13 cells of Pd(111) on 4 of MgTiO₃(0001), with [13-4] along [1-210], in 88.2 Å² and 238 atoms; the film is strained by +1.5% and +1.5% in the plane and −1.3% along its normal", "values": {"electron_barrier_eV": 2.62, "hole_barrier_eV": 2.65, "work_of_separation_J_per_m2": 1.01, "shortest_distance_across_A": 2.41, "interface_dipole_eV": 1.1}, "standard_errors": {}, "definitions": {"electron_barrier_eV": "The substrate's conduction edge less the Fermi level.", "hole_barrier_eV": "The Fermi level less the substrate's valence edge.", "work_of_separation_J_per_m2": "The energy to part the interface into two relaxed slabs, with the film still strained.", "shortest_distance_across_A": "The shortest distance between an atom of the substrate and one of the film.", "interface_dipole_eV": "How far joining raises the film's levels against the substrate's, from where a common vacuum level puts them."}, "search": ["the learned potential PET-MAD, with D3's dispersion, relaxed 32 placings, and has a work of separation of 1.19 J/m² for this one", "MgTiO₃ ends, before relaxing and in one cell of its face, in Mg, O₃ at 0.9 Å, Ti at 1.7 Å, Ti at 2.3 Å"], "other_endings": [], "bonding": "shortest distance across 2.41 Å (Pd–O, the film's atom first); contacts within 1.17 times their covalent radii and 0.7 Å of both atoms' shortest: Pd–Mg 13.6 per nm² at 2.54–3.12 Å", "structure": {"cell_A": [[10.089, 0.0, 0.0], [-5.045, 8.738, 0.0], [0.0, 0.0, 43.2]], "symbols": "Mg O O O Ti Ti O O O Mg Mg O O O Ti Ti O O O Mg Mg O O O Ti Ti O O O Mg Mg O O O Ti Ti O O O Mg Mg O O O Ti Ti O O O Mg Mg O O O Ti Ti O O O Mg Mg O O O Ti Ti O O O Mg Mg O O O Ti Ti O O O Mg Mg O O O Ti Ti O O O Mg Mg O O O Ti Ti O O O Mg Mg O O O Ti Ti O O O Mg Mg O O O Ti Ti O O O Mg Mg O O O Ti Ti O O O Mg Mg O O O Ti Ti O O O Mg Mg O O O Ti Ti O O O Mg Mg O O O Ti Ti O O O Mg Pd Pd Pd Pd Pd Pd Pd Pd Pd Pd Pd Pd Pd Pd Pd Pd Pd Pd Pd Pd Pd Pd Pd Pd Pd Pd Pd Pd Pd Pd Pd Pd Pd Pd Pd Pd Pd Pd Pd Pd Pd Pd Pd Pd Pd Pd Pd Pd Pd Pd Pd Pd Pd Pd Pd Pd Pd Pd Pd Pd Pd Pd Pd Pd Pd Pd Pd Pd Pd Pd Pd Pd Pd Pd Pd Pd Pd Pd", "substrate_atoms": 160, "positions_from_the_learned_potential_A": [[5.04, 8.74, 6.59], [1.63, 2.73, 6.92], [4.07, 1.59, 6.92], [1.86, 0.05, 6.92], [-0.0, 2.91, 7.75], [2.52, 1.46, 8.25], [0.85, 1.59, 9.12], [-1.57, 2.84, 9.12], [0.72, 4.31, 9.12], [2.52, 4.37, 10.07], [-0.0, 2.91, 10.61], [4.2, 1.29, 11.54], [1.54, 0.08, 11.54], [1.83, 2.99, 11.54], [2.52, 1.46, 12.34], [2.52, 4.37, 12.95], [3.36, 0.17, 13.75], [0.98, 1.37, 13.75], [3.22, 2.83, 13.75], [-0.0, 2.91, 14.65], [2.52, 1.46, 15.24], [-0.84, 4.2, 16.14], [1.54, 3.0, 16.14], [-0.7, 1.54, 16.14], [0.0, 0.0, 16.94], [-0.0, 2.91, 17.55], [-1.68, 3.08, 18.35], [0.98, 4.28, 18.35], [0.7, 1.37, 18.35], [2.52, 1.46, 19.26], [-5.04, 8.73, 19.83], [1.68, 2.76, 20.75], [4.08, 1.54, 20.75], [1.82, 0.07, 20.74], [0.0, 2.89, 21.62], [2.53, 1.46, 22.11], [0.88, 1.63, 22.94], [-1.55, 2.79, 22.93], [0.67, 4.28, 22.94], [2.55, 4.39, 23.32], [7.56, 4.37, 6.59], [-0.89, 7.1, 6.92], [1.55, 5.96, 6.92], [-0.66, 4.42, 6.92], [-2.53, 7.28, 7.75], [-0.0, 5.82, 8.25], [-1.67, 5.96, 9.12], [-4.09, 7.21, 9.12], [-1.8, 8.68, 9.12], [5.04, 0.0, 10.07], [-2.52, 7.28, 10.61], [1.68, 5.66, 11.54], [-0.98, 4.45, 11.54], [-0.7, 7.36, 11.54], [0.0, 5.82, 12.34], [-0.0, 8.74, 12.95], [0.84, 4.53, 13.75], [-1.54, 5.74, 13.75], [0.7, 7.2, 13.75], [-2.52, 7.28, 14.65], [0.0, 5.82, 15.24], [-3.36, 8.57, 16.14], [-0.98, 7.37, 16.14], [-3.22, 5.91, 16.14], [-2.52, 4.37, 16.94], [-2.52, 7.28, 17.55], [-4.2, 7.45, 18.35], [-1.54, 8.65, 18.35], [-1.83, 5.74, 18.35], [0.0, 5.83, 19.27], [-2.52, 4.37, 19.83], [-0.81, 7.14, 20.77], [1.59, 5.9, 20.81], [-0.7, 4.43, 20.74], [-2.51, 7.29, 21.62], [-0.02, 5.77, 22.13], [-1.65, 5.99, 22.93], [-4.04, 7.18, 22.94], [-1.85, 8.68, 22.94], [0.02, 8.7, 23.31], [-0.0, 8.74, 6.59], [6.67, 2.73, 6.92], [9.11, 1.59, 6.92], [6.91, 0.05, 6.92], [5.04, 2.91, 7.75], [7.56, 1.46, 8.25], [5.89, 1.59, 9.12], [3.48, 2.84, 9.12], [5.76, 4.31, 9.12], [7.57, 4.37, 10.07], [5.04, 2.91, 10.61], [9.25, 1.29, 11.54], [6.58, 0.08, 11.54], [6.87, 2.99, 11.54], [7.57, 1.46, 12.34], [7.57, 4.37, 12.95], [8.41, 0.17, 13.75], [6.03, 1.37, 13.75], [8.26, 2.83, 13.75], [5.04, 2.91, 14.65], [7.57, 1.46, 15.24], [4.2, 4.2, 16.14], [6.58, 3.0, 16.14], [4.35, 1.54, 16.14], [5.04, 0.0, 16.94], [5.04, 2.91, 17.55], [3.36, 3.08, 18.35], [6.03, 4.28, 18.35], [5.74, 1.37, 18.35], [7.57, 1.46, 19.27], [5.04, 0.0, 19.83], [6.71, 2.76, 20.74], [9.11, 1.5, 20.77], [6.83, 0.03, 20.81], [5.04, 2.92, 21.62], [7.54, 1.49, 22.13], [5.9, 1.65, 22.94], [3.5, 2.78, 22.95], [5.74, 4.32, 22.93], [-2.51, 4.36, 23.47], [2.52, 4.37, 6.59], [4.15, 7.1, 6.92], [6.59, 5.96, 6.92], [4.38, 4.42, 6.92], [2.52, 7.28, 7.75], [5.04, 5.82, 8.25], [3.37, 5.96, 9.12], [0.95, 7.21, 9.12], [3.24, 8.68, 9.12], [10.09, 0.0, 10.07], [2.52, 7.28, 10.61], [6.73, 5.66, 11.54], [4.06, 4.45, 11.54], [4.35, 7.36, 11.54], [5.04, 5.82, 12.34], [5.04, 8.74, 12.95], [5.89, 4.53, 13.75], [3.51, 5.74, 13.75], [5.74, 7.2, 13.75], [2.52, 7.28, 14.65], [5.04, 5.82, 15.24], [1.68, 8.57, 16.14], [4.06, 7.37, 16.14], [1.83, 5.91, 16.14], [2.52, 4.37, 16.94], [2.52, 7.28, 17.55], [0.84, 7.45, 18.35], [3.51, 8.65, 18.35], [3.22, 5.74, 18.35], [5.04, 5.83, 19.28], [2.52, 4.37, 19.83], [4.18, 7.17, 20.81], [6.6, 5.92, 20.74], [4.31, 4.46, 20.78], [2.52, 7.28, 21.69], [5.09, 5.84, 22.13], [3.48, 6.05, 23.07], [0.98, 7.05, 23.07], [3.09, 8.72, 23.07], [10.04, 0.01, 23.33], [1.27, 8.31, 36.61], [6.7, 1.14, 34.39], [7.09, 2.71, 32.2], [1.27, 8.3, 29.99], [6.75, 1.12, 27.83], [7.89, 0.04, 25.43], [-0.67, 6.29, 36.61], [-0.29, 7.87, 34.39], [5.15, 0.69, 32.2], [-0.68, 6.3, 30.0], [-0.27, 7.85, 27.78], [0.9, 6.78, 25.43], [3.6, 0.25, 36.61], [3.98, 1.82, 34.39], [4.37, 3.38, 32.2], [3.6, 0.25, 30.01], [3.96, 1.84, 27.84], [5.16, 0.76, 25.72], [7.48, 4.28, 36.61], [-2.23, 5.85, 34.39], [-1.84, 7.41, 32.2], [7.47, 4.28, 29.99], [-2.25, 5.87, 27.81], [-1.04, 4.78, 25.66], [-3.39, 6.97, 36.61], [-3.0, 8.54, 34.39], [2.43, 1.37, 32.2], [-3.4, 6.97, 30.0], [-2.97, 8.55, 27.83], [-1.83, 7.43, 25.54], [0.88, 0.92, 36.61], [1.27, 2.49, 34.39], [1.65, 4.05, 32.2], [0.88, 0.91, 30.01], [1.26, 2.47, 27.83], [2.43, 1.37, 25.58], [5.54, 2.26, 36.61], [5.92, 3.83, 34.39], [6.31, 5.4, 32.2], [5.54, 2.26, 30.0], [5.91, 3.81, 27.8], [7.11, 2.7, 25.62], [4.76, 4.95, 36.61], [5.15, 6.52, 34.39], [-4.55, 8.09, 32.2], [4.75, 4.94, 30.0], [5.1, 6.5, 27.83], [6.28, 5.39, 25.63], [3.98, 7.64, 36.61], [9.42, 0.47, 34.39], [-0.29, 2.04, 32.2], [3.97, 7.65, 29.99], [9.41, 0.48, 27.78], [-4.5, 8.05, 25.71], [8.25, 1.59, 36.61], [-1.45, 3.16, 34.39], [-1.06, 4.73, 32.2], [8.26, 1.59, 30.0], [-1.43, 3.17, 27.81], [-0.27, 2.06, 25.55], [2.82, 2.93, 36.61], [3.21, 4.5, 34.39], [3.59, 6.07, 32.2], [2.81, 2.95, 30.01], [3.21, 4.53, 27.77], [4.36, 3.38, 25.54], [2.04, 5.62, 36.61], [2.43, 7.19, 34.39], [7.86, 0.02, 32.2], [2.06, 5.64, 29.99], [2.44, 7.2, 27.7], [3.6, 6.1, 25.43], [0.1, 3.61, 36.61], [0.49, 5.18, 34.39], [0.88, 6.74, 32.2], [0.1, 3.62, 30.0], [0.5, 5.23, 27.83], [1.59, 4.05, 25.69]], "relaxed_positions_A": [[5.04, 8.74, 6.59], [1.63, 2.73, 6.92], [4.07, 1.59, 6.92], [1.86, 0.05, 6.92], [-0.0, 2.91, 7.75], [2.52, 1.46, 8.25], [0.85, 1.59, 9.12], [-1.57, 2.84, 9.12], [0.72, 4.31, 9.12], [2.52, 4.37, 10.07], [-0.0, 2.91, 10.61], [4.2, 1.29, 11.54], [1.54, 0.08, 11.54], [1.83, 2.99, 11.54], [2.52, 1.46, 12.34], [2.52, 4.37, 12.95], [3.36, 0.17, 13.75], [0.98, 1.37, 13.75], [3.22, 2.83, 13.75], [0.0, 2.91, 14.65], [2.52, 1.46, 15.24], [-0.84, 4.2, 16.14], [1.54, 3.0, 16.14], [-0.7, 1.54, 16.14], [0.0, 0.0, 16.94], [0.0, 2.91, 17.55], [-1.68, 3.08, 18.35], [0.98, 4.28, 18.35], [0.7, 1.37, 18.35], [2.52, 1.46, 19.26], [-5.05, 8.73, 19.84], [1.67, 2.76, 20.74], [4.08, 1.55, 20.74], [1.82, 0.07, 20.74], [0.0, 2.9, 21.62], [2.53, 1.46, 22.11], [0.88, 1.63, 22.94], [-1.55, 2.8, 22.93], [0.67, 4.29, 22.92], [2.53, 4.37, 23.4], [7.56, 4.37, 6.59], [-0.89, 7.1, 6.92], [1.55, 5.96, 6.92], [-0.66, 4.42, 6.92], [-2.53, 7.28, 7.75], [-0.0, 5.82, 8.25], [-1.67, 5.96, 9.12], [-4.09, 7.21, 9.12], [-1.8, 8.68, 9.12], [5.04, 0.0, 10.07], [-2.52, 7.28, 10.61], [1.68, 5.66, 11.54], [-0.98, 4.45, 11.54], [-0.7, 7.36, 11.54], [0.0, 5.82, 12.34], [0.0, 8.74, 12.95], [0.84, 4.53, 13.75], [-1.54, 5.74, 13.75], [0.7, 7.2, 13.75], [-2.52, 7.28, 14.65], [0.0, 5.82, 15.24], [-3.36, 8.57, 16.14], [-0.98, 7.37, 16.14], [-3.22, 5.91, 16.14], [-2.52, 4.37, 16.94], [-2.52, 7.28, 17.55], [-4.2, 7.45, 18.35], [-1.54, 8.65, 18.35], [-1.83, 5.74, 18.35], [-0.0, 5.83, 19.27], [-2.52, 4.37, 19.84], [-0.83, 7.14, 20.77], [1.58, 5.91, 20.8], [-0.7, 4.43, 20.74], [-2.52, 7.29, 21.62], [-0.02, 5.79, 22.13], [-1.66, 5.98, 22.93], [-4.07, 7.18, 22.92], [-1.85, 8.68, 22.94], [0.0, 8.72, 23.4], [-0.0, 8.74, 6.59], [6.67, 2.73, 6.92], [9.11, 1.59, 6.92], [6.91, 0.05, 6.92], [5.04, 2.91, 7.75], [7.56, 1.46, 8.25], [5.89, 1.59, 9.12], [3.48, 2.84, 9.12], [5.76, 4.31, 9.12], [7.57, 4.37, 10.07], [5.04, 2.91, 10.61], [9.25, 1.29, 11.54], [6.58, 0.08, 11.54], [6.87, 2.99, 11.54], [7.57, 1.46, 12.34], [7.57, 4.37, 12.95], [8.41, 0.17, 13.75], [6.03, 1.37, 13.75], [8.26, 2.83, 13.75], [5.04, 2.91, 14.65], [7.57, 1.46, 15.24], [4.2, 4.2, 16.14], [6.58, 3.0, 16.14], [4.35, 1.54, 16.14], [5.04, 0.0, 16.94], [5.04, 2.91, 17.55], [3.36, 3.08, 18.35], [6.03, 4.28, 18.35], [5.74, 1.37, 18.35], [7.57, 1.45, 19.26], [5.05, -0.0, 19.84], [6.71, 2.75, 20.74], [9.12, 1.51, 20.77], [6.85, 0.04, 20.8], [5.04, 2.92, 21.62], [7.55, 1.48, 22.12], [5.91, 1.64, 22.92], [3.5, 2.79, 22.94], [5.74, 4.32, 22.93], [-2.52, 4.36, 23.5], [2.52, 4.37, 6.59], [4.15, 7.1, 6.92], [6.59, 5.96, 6.92], [4.38, 4.42, 6.92], [2.52, 7.28, 7.75], [5.04, 5.82, 8.25], [3.37, 5.96, 9.12], [0.95, 7.21, 9.12], [3.24, 8.68, 9.12], [10.09, 0.0, 10.07], [2.52, 7.28, 10.61], [6.73, 5.66, 11.54], [4.06, 4.45, 11.54], [4.35, 7.36, 11.54], [5.04, 5.82, 12.34], [5.04, 8.74, 12.95], [5.89, 4.53, 13.75], [3.51, 5.74, 13.75], [5.74, 7.2, 13.75], [2.52, 7.28, 14.65], [5.04, 5.82, 15.24], [1.68, 8.57, 16.14], [4.06, 7.37, 16.14], [1.83, 5.91, 16.14], [2.52, 4.37, 16.94], [2.52, 7.28, 17.55], [0.84, 7.45, 18.35], [3.51, 8.65, 18.35], [3.22, 5.74, 18.35], [5.04, 5.82, 19.27], [2.52, 4.37, 19.84], [4.17, 7.15, 20.8], [6.59, 5.92, 20.74], [4.32, 4.46, 20.77], [2.52, 7.28, 21.69], [5.07, 5.83, 22.13], [3.46, 6.03, 23.06], [0.96, 7.09, 23.06], [3.12, 8.71, 23.07], [10.07, 0.02, 23.41], [1.29, 8.28, 36.67], [6.72, 1.11, 34.45], [7.11, 2.68, 32.26], [1.29, 8.28, 30.04], [6.76, 1.13, 27.88], [7.87, 0.07, 25.46], [-0.65, 6.27, 36.67], [-0.26, 7.84, 34.45], [5.17, 0.66, 32.26], [-0.67, 6.3, 30.06], [-0.28, 7.84, 27.84], [0.88, 6.79, 25.48], [3.62, 0.22, 36.67], [4.01, 1.79, 34.45], [4.4, 3.35, 32.26], [3.63, 0.24, 30.07], [3.96, 1.87, 27.91], [5.14, 0.77, 25.81], [7.5, 4.25, 36.67], [-2.2, 5.82, 34.45], [-1.81, 7.39, 32.26], [7.49, 4.27, 30.06], [-2.26, 5.88, 27.87], [-1.06, 4.78, 25.71], [-3.36, 6.94, 36.67], [-2.98, 8.51, 34.45], [2.46, 1.34, 32.26], [-3.39, 6.96, 30.07], [-2.95, 8.56, 27.9], [-1.85, 7.45, 25.57], [0.91, 0.89, 36.67], [1.29, 2.46, 34.45], [1.68, 4.03, 32.26], [0.89, 0.91, 30.07], [1.25, 2.47, 27.9], [2.42, 1.39, 25.64], [5.56, 2.23, 36.67], [5.95, 3.8, 34.45], [6.34, 5.37, 32.26], [5.57, 2.24, 30.06], [5.92, 3.81, 27.86], [7.1, 2.72, 25.68], [4.79, 4.92, 36.67], [5.17, 6.49, 34.45], [-4.53, 8.06, 32.26], [4.77, 4.93, 30.05], [5.11, 6.5, 27.89], [6.28, 5.41, 25.68], [4.01, 7.61, 36.67], [9.44, 0.44, 34.45], [-0.26, 2.01, 32.26], [3.98, 7.65, 30.04], [9.41, 0.5, 27.84], [-4.51, 8.07, 25.8], [8.28, 1.56, 36.67], [-1.42, 3.13, 34.45], [-1.04, 4.7, 32.26], [8.29, 1.59, 30.05], [-1.42, 3.18, 27.87], [-0.28, 2.08, 25.58], [2.85, 2.91, 36.67], [3.23, 4.48, 34.45], [3.62, 6.04, 32.26], [2.83, 2.94, 30.07], [3.23, 4.53, 27.83], [4.35, 3.38, 25.57], [2.07, 5.59, 36.67], [2.46, 7.16, 34.45], [7.89, -0.01, 32.26], [2.08, 5.63, 30.04], [2.44, 7.21, 27.75], [3.59, 6.1, 25.48], [0.13, 3.58, 36.67], [0.52, 5.15, 34.45], [0.9, 6.71, 32.26], [0.13, 3.62, 30.06], [0.5, 5.24, 27.89], [1.59, 4.06, 25.77]], "largest_force_eV_per_A": 0.072}, "run_times": ["structure search with the learned potential PET-MAD and D3 (238 atoms): 397 s on 16 vCPUs (AMD EPYC).", "r²SCAN+rVV10 potentials and edges of a bulk crystal in our DFT code (10 atoms): 5 s on 16 vCPUs (AMD EPYC).", "HSE06 band edges of a bulk crystal in our DFT code (10 atoms): 7 s on 16 vCPUs (AMD EPYC).", "r²SCAN+rVV10 relaxation of a slab in our DFT code, 3 runs (78 to 238 atoms): 68 to 1,091 s each on 16 vCPUs (AMD EPYC, Intel Xeon).", "r²SCAN+rVV10 single point of a slab in our DFT code (238 atoms): 434 s on 60 vCPUs (AMD EPYC).", "r²SCAN+rVV10 single point of a slab in our DFT code, 2 runs (78 to 160 atoms): 149 to 244 s each on 16 vCPUs (AMD EPYC, Intel Xeon)."]}